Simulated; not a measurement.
{"property": "how strain changes a point defect's energies", "host": "zircon-type ZrSiO4", "formula": "ZrSiO4", "defect": "N on a site of O", "symbol": "N_O", "method": "Plane-wave PAW DFT, in a supercell of 180 sites with one k-point away from Γ, Gaussian smearing of 0.01 eV and no symmetry, at 0 K and without vibrations, dispersion or spin–orbit coupling. Each charge starts from its own lowest site, structure and spin, which a search of many sites, rebonded shapes and random moves had found in r²SCAN and HSE06, without strain and with an older build. HSE06 relaxed the atoms to 0.005 eV/Å without strain, and to 0.01 at each strain of the series. DD-r²SCAN and r²SCAN each moved the atoms again, without strain. Each method has its own lattice and elastic constants, and its cutoff's middle is 510 eV in HSE06, 570 eV in DD-r²SCAN and 570 eV in r²SCAN. DD-r²SCAN is a dielectric-dependent global hybrid on r²SCAN, whose 25.7% of exact exchange is the inverse of r²SCAN's optical permittivity. Each relaxed cell was searched for lower electronic states, with an open shell's net spin held. A strained one starts from the unstrained structure and magnetic order, so another form may come lower under strain. Dipoles come from the stress less the perfect supercell's, averaged over the defect's own symmetry. Charged formation energies have Kumagai and Oba's correction, with r²SCAN's static permittivity and its slope in the strain. Their dipoles take the band edge's own slope, in place of the program's estimated offset.", "known_error": "Against measurements, and as a share of their mean size, HSE06 missed the volumes of 12 dopants in Si, Ge, GaAs and diamond by 20% on average, the pressure shifts of 16 levels in Si, Ge, GaAs and InP by 19%, and the traceless dipoles of 6 defects in Si and diamond by 26%, with every clear sign right. Most of those levels' shifts are largely the band's own. No other host was checked, and so no oxide or nitride.", "definitions": "Strain and stress are positive in tension. The conventional cell's a lies along x and its b in the plane of x and y, and tensors are listed as xx, yy, zz, yz, xz and xy. The elastic dipole is minus the formation energy's slope in the strain, with the atoms' chemical potentials fixed. The relaxation volume is that energy's slope in the pressure, where 1 Å³ is 6.24 meV/GPa. It's the crystal's change of volume at a fixed number of sites. An atom's listed neighbours are only its nearest, and may leave out bonds that are over about a tenth longer. A charged defect's values depend on where its electrons go, and have the Fermi level tied to the valence band's top unless they name the conduction band. Where a strain splits either edge, dipoles and slopes take its mean, while the series takes the highest valence state and the lowest conduction one. Under biaxial strain the crystal is a film on the named plane with a free face, and under uniaxial stress a bar along the named direction with free sides, both by linear elasticity. Slopes are for the printed orientation under each equivalent plane or direction. The series takes at each sign the one that lowers the energy most, as if the defect could turn. Each charge is oriented and turned by itself, so the difference of two charges' printed slopes needn't be a level's. The values hold only for the printed form and its copies under the host's symmetry. Any form on an unlike site or along an unlike bond wasn't strained, though it can lie close in energy and have slopes of the other sign.", "notes": ["By the search it can also take the charge +1, +2, +4 and +5, at which it wasn't strained.", "All the methods share a supercell and k-point that needn't have the host's symmetry. Where an unpaired electron has nearly equal orbitals to choose from, that can pick one or turn the dipole."], "host_crystal": {"space_group": "I4_1/amd", "a_b_c_Å": {"HSE06": [6.616, 6.616, 5.966], "DD-r²SCAN": [6.585, 6.585, 5.952], "r²SCAN": [6.623, 6.623, 5.988]}, "volume_per_atom_Å3": {"HSE06": 10.88, "DD-r²SCAN": 10.75, "r²SCAN": 10.94}, "bulk_modulus_GPa": {"HSE06": 223, "DD-r²SCAN": 238, "r²SCAN": 223}, "elastic_constants_in_HSE06_GPa": {"C11": 415, "C12": 65, "C13": 156, "C33": 491, "C44": 111, "C66": 50}, "band_gap_eV": {"HSE06": 6.49, "DD-r²SCAN": 7.79, "r²SCAN": 5.24}, "gap_under_pressure_meV_per_GPa": {"HSE06": 27.5, "DD-r²SCAN": 26.8, "r²SCAN": 27.6}, "dipole_to_add_per_unit_charge_for_the_conduction_band_in_HSE06_eV": [6.3, 6.3, 5.6, 0.0, 0.0, 0.0]}, "states": [{"charge": 0, "net_spin_μB": 1, "structure_in_HSE06": {"point_group_within_0.04_Å": "m", "in_words": "One N has 1 Si at 1.71 Å and 2 Zr at 2.18 to 2.28 Å, and lies on a site of O, which in the perfect crystal has 3 neighbours at a mean 2.01 Å. The largest moments, in μB, are 0.74 on N.", "nearest_atoms_Å": ["N 0.00 0.00 0.00", "Si -1.30 0.00 1.11", "Zr 2.14 0.00 -0.44", "Zr -1.23 0.00 -1.92"]}, "Bader_charges_and_volumes_in_HSE06": "N -1.43 e and 14.2 Å³; the perfect host's O -1.53 e and 13.3 Å³; the perfect host's Si +3.30 e and 2.8 Å³; the perfect host's Zr +2.81 e and 9.5 Å³", "elastic_dipole_eV": {"HSE06": [5.8, 1.3, 4.5, 0.0, -1.4, 0.0], "DD-r²SCAN": [6.3, 1.3, 4.7, 0.0, -1.5, 0.0], "r²SCAN": [5.6, 1.3, 4.4, 0.0, -1.5, 0.0]}, "relaxation_volume_Å3": {"HSE06": 2.7, "DD-r²SCAN": 2.7, "r²SCAN": 2.6}, "slopes_of_the_formation_energy": {"meV_per_%_of_biaxial_strain": {"(0 0 1)": {"HSE06": -42, "DD-r²SCAN": -47, "r²SCAN": -41}}, "meV_per_%_of_strain_under_uniaxial_stress": {"[1 0 0]": {"HSE06": -43, "DD-r²SCAN": -48, "r²SCAN": -42}, "[0 1 0]": {"HSE06": 4, "DD-r²SCAN": 4, "r²SCAN": 3}}}}, {"charge": -1, "net_spin_μB": 0, "structure_in_HSE06": {"point_group_within_0.1_Å": "m", "in_words": "One N has 1 Si at 1.65 Å and 2 Zr at 2.03 to 2.14 Å, and lies on a site of O, which in the perfect crystal has 3 neighbours at a mean 2.01 Å.", "nearest_atoms_Å": ["N 0.00 0.00 0.00", "Si 0.00 1.22 -1.12", "Zr 0.00 -1.99 0.38", "Zr 0.00 1.17 1.79"]}, "Bader_charges_and_volumes_in_HSE06": "N -1.95 e and 15.0 Å³", "elastic_dipole_eV": {"HSE06": [4.4, 4.3, 6.4, -1.6, 0.0, 0.0], "DD-r²SCAN": [4.5, 4.3, 6.8, -1.7, 0.0, 0.0], "r²SCAN": [4.3, 4.1, 6.5, -1.6, 0.0, 0.0]}, "relaxation_volume_Å3": {"HSE06": 3.4, "DD-r²SCAN": 3.3, "r²SCAN": 3.4}, "relaxation_volume_with_the_Fermi_level_at_the_conduction_band_Å3": {"HSE06": -1.0, "DD-r²SCAN": -1.0, "r²SCAN": -1.1}, "slopes_of_the_formation_energy": {"meV_per_%_of_biaxial_strain": {"(0 0 1)": {"HSE06": -46, "DD-r²SCAN": -45, "r²SCAN": -42}}, "meV_per_%_of_strain_under_uniaxial_stress": {"[1 0 0]": {"HSE06": -23, "DD-r²SCAN": -22, "r²SCAN": -21}, "[0 1 0]": {"HSE06": -21, "DD-r²SCAN": -20, "r²SCAN": -19}}}}], "levels": [{"transition": "(0/-1)", "above_the_valence_band_eV": {"HSE06": 2.49, "DD-r²SCAN": 3.29, "r²SCAN": 1.69}, "growth_of_its_distance_from_the_valence_band_meV_per_GPa": {"HSE06": 5, "DD-r²SCAN": 4, "r²SCAN": 5}, "growth_of_its_distance_from_the_conduction_band_meV_per_GPa": {"HSE06": 23, "DD-r²SCAN": 23, "r²SCAN": 23}}], "agreement_of_the_methods": "Each of the defect's volumes and slopes has 3 methods. Of the 10 that aren't close to zero, they agree on every sign, and their range is a median 8% of the largest size. They agree on the order of the charges' volumes.", "series_in_HSE06": {"hydrostatic_pressure": {"volume_change_%": [-1.5, 0.0, 1.5], "pressure_GPa": [3.49, 0.0, -3.21], "band_gap_eV": [6.585, 6.493, 6.4], "charge_0": {"change_in_formation_energy_meV": [57, 0, -55], "mean_distance_from_N_to_its_1_nearest_Si_Å": [1.703, 1.711, 1.718]}, "charge_-1": {"change_in_formation_energy_meV": [71, 0, -73], "mean_distance_from_N_to_its_1_nearest_Si_Å": [1.644, 1.651, 1.658]}, "(0/-1)_above_the_valence_band_eV": [2.502, 2.488, 2.47]}, "biaxial_strain_on_(0 0 1)": {"strain_%": [-2.0, -1.0, 0.0, 1.0, 2.0], "stress_GPa": [-8.5, -4.03, 0.0, 3.61, 6.8], "volume_change_per_unit_strain": 1.37, "band_gap_eV": [6.677, 6.583, 6.493, 6.401, 6.307], "rise_of_the_valence_top_beyond_its_mean_slope_meV": [0, 2, 0, 2, 7], "charge_0": {"change_in_formation_energy_meV": [94, 44, 0, -39, -72], "mean_distance_from_N_to_its_1_nearest_Si_Å": [1.702, 1.707, 1.711, 1.714, 1.717]}, "charge_-1": {"change_in_formation_energy_meV": [93, 44, 0, -49, -100], "mean_distance_from_N_to_its_1_nearest_Si_Å": [1.642, 1.647, 1.651, 1.655, 1.659]}, "(0/-1)_above_the_valence_band_eV": [2.486, 2.488, 2.488, 2.478, 2.46]}, "uniaxial_stress_along_[1 0 0]_unless_another_is_named": {"strain_%": [-1.0, 0.0, 1.0], "stress_GPa": [-3.79, 0.0, 3.49], "volume_change_per_unit_strain": 0.65, "band_gap_eV": [6.536, 6.493, 6.449], "charge_0": {"direction": ["[0 1 0]", null, "[1 0 0]"], "change_in_formation_energy_meV": [-3, 0, -42], "mean_distance_from_N_to_its_1_nearest_Si_Å": [1.71, 1.711, 1.714]}, "charge_-1": {"direction": ["[0 1 0]", null, "[1 0 0]"], "change_in_formation_energy_meV": [20, 0, -24], "mean_distance_from_N_to_its_1_nearest_Si_Å": [1.649, 1.651, 1.653]}, "(0/-1)_above_the_valence_band_eV": [2.511, 2.488, 2.506]}}, "run_times": ["HSE06 relaxation and search for lower states of the perfect supercell, in the DFT code (180 atoms): 40 s on one H100.", "HSE06 relaxation and search for lower states, in the DFT code, 2 runs (180 atoms): 1,369 to 1,403 s each on 16 vCPUs (AMD EPYC, Intel Xeon).", "HSE06 relaxations and searches for lower states under strain of the perfect supercell, in the DFT code, 4 runs (180 atoms): 57 to 122 s each on one H200.", "HSE06 relaxations and searches for lower states under strain, in the DFT code, 2 runs (180 atoms): 7,560 to 13,342 s each on 16 vCPUs (AMD EPYC, AMD EPYC 9755).", "DD-r²SCAN relaxation and search for lower states of the perfect supercell, in the DFT code (180 atoms): 60 s on one H100.", "DD-r²SCAN relaxation and search for lower states, in the DFT code, 2 runs (180 atoms): 50 to 53 s each on one H100.", "r²SCAN relaxation and search for lower states of the perfect supercell, in the DFT code (180 atoms): 416 s on 8 vCPUs (AMD EPYC).", "r²SCAN relaxation and search for lower states, in the DFT code, 2 runs (180 atoms): 331 to 370 s each on 8 vCPUs (Intel Xeon)."]}